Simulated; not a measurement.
{"material": "R-3m PtCoO₂(01-12) on P3₁21 BaZnO₂(01-12)", "family": "metals on semiconductors and insulators", "design": {"substrate": "BaZnO2", "film": "PtCoO2", "fit": 1}, "method": "One abrupt interface between two stoichiometric slabs in vacuum, at 0 K, with the film strained to the substrate. Indices are on the axes of each space group's standard setting. Each crystal was relaxed beforehand in r²SCAN+rVV10 in VASP. The learned potential PET-MAD ranked its faces and endings, and with D3 chose the arrangement, and but for magnetic metals and some other magnets set the film's thinning and inner displacements and each slab's far face, which DFT holds as they are. r²SCAN+rVV10 in our DFT code (PAW, 480 eV, dipole correction) relaxed up to 6 Å on each side of the interface, and the same atoms of each slab alone, for up to three pairs of endings. The values are those of the pair with the highest work of separation less the cost of its two cuts, which is the potential's less what the bare slabs gain in DFT. Band edges are those of the unstrained bulk crystals in HSE06, plus any spin–orbit shift from r²SCAN in VASP, lined up by the atoms' potentials in each slab's middle, and followed to the interface along any field there.", "check_against_measurements": {"summary": "The barriers were compared with published measurements on 249 pairs, whatever face was measured and with a pair's two barriers related by its measured gap, and were 0.45 eV off for electrons and 0.53 for holes (root mean square), with the largest misses on wide gaps. Their differences between two substrates under one metal beat predicting none, though for electrons only narrowly without the gaps of over 5 eV, but those between two metals on one substrate didn't: they were 0.44 eV off against 0.38, though 70% of those measured at 0.2 eV or more had the right sign. The works were compared with those of 62 pairs, mostly from liquid drops on ceramics or glass and then raised by 28% (the median by which the solid metals' calculated surface energies exceed their liquids' measured surface tensions), and were 0.76 J/m² too high on average, most of all on nitrides, SiC and diamond, and their differences were worse than predicting none (1.04 against 0.54 J/m²). The dipole is unchecked. Where two metals' barriers were calculated to differ by 0.65 eV or more, the measured difference was typically a third of that, so a ranking of metals is the calculation's, and may not hold in real contacts. The 25 electron barriers that were calculated at 0.6 eV or less, with 1.5 eV or more for holes, were 0.5 eV too low on average. About a fifth of the library was added after this comparison: most of its magnets, ordered alloys and semimetals, every crystal of over 24 atoms, and those with Pr, Nd or a noble gas. Eleven electron barriers with those metals, seven of them Cr's, were then 0.77 eV off, or 0.43 without Cr on BN, which was 2.2 eV too low. Three more were stopped unfinished.", "properties": {"electron barrier": {"bar": "missed, with an error in a change of substrate of 0.63 eV, against a bar of 0.40 and 1.31 for predicting no change", "least_change_taken_as_resolved": "0.65 eV"}, "hole barrier": {"bar": "missed, with an error in a change of substrate of 0.80 eV, against a bar of 0.40 and 1.71 for predicting no change", "least_change_taken_as_resolved": "0.8 eV"}}, "failed": {"a barrier's change between two metals on one substrate": "an error of 0.44 eV, against a bar of 0.40 and 0.38 for predicting no change", "work of separation": "an error in a change of 1.04 J/m², against a bar of 0.45 and 0.54 for predicting no change"}}, "warnings": ["Nothing tests how far the two crystals would react in time, or whether this interface could be grown. Other faces, endings or oxygen contents can give very different values."], "caution": "Some of these results are doubtful; see the notes after them.", "substrate": {"formula": "BaZnO2", "space_group": "P3_121", "lattice_lengths_A": [5.863, 5.863, 6.701], "face": "(01-12)", "cells_in_the_ending": 1, "outer_planes_before_relaxing": "O, O at 0.3 Å, Ba₃Zn₂O at 1.2 Å, ZnO at 1.5 Å (the cut goes through a plane of O₂, and leaves it partly filled, with O)", "on_the_relaxed_bare_face": "each element's outermost atom lies at a depth of 0.0 Å for O, 0.8 Å for Ba and 1.1 Å for Zn", "hse06_gap_eV": 3.98, "r2scan_rvv10_gap_without_spin_orbit_coupling_eV": 2.82, "spin_orbit_coupling_included": true, "bare_ionisation_energy_eV": 5.98, "bare_electron_affinity_eV": 2.0}, "film": {"formula": "PtCoO2", "space_group": "R-3m", "lattice_lengths_A": [2.815, 2.815, 17.819], "face": "(01-12)", "cells_in_the_ending": 1, "outer_planes_before_relaxing": "O, PtCo at 0.5 Å, O at 1.1 Å, O at 2.4 Å", "on_the_relaxed_bare_face": "each element's outermost atom lies at a depth of 0.0 Å for O, 0.5 Å for Co and 0.6 Å for Pt", "note": "The lattice lengths are the unstrained crystal's, and the bare levels the strained film's.", "bare_work_function_eV": 5.04}, "fit": "4 cells of PtCoO₂(01-12) on 1 of BaZnO₂(01-12), with [2-1-10] along [2-1-10], in 71.3 Å² and 164 atoms; the film is strained by +4.1% and −1.2% in the plane and −0.8% along its normal", "values": {"electron_barrier_eV": 1.6, "hole_barrier_eV": 2.38, "work_of_separation_J_per_m2": 1.37, "shortest_distance_across_A": 1.95, "interface_dipole_eV": 1.44}, "standard_errors": {}, "definitions": {"electron_barrier_eV": "The substrate's conduction edge less the Fermi level.", "hole_barrier_eV": "The Fermi level less the substrate's valence edge.", "work_of_separation_J_per_m2": "The energy to part the interface into two relaxed slabs, with the film still strained.", "shortest_distance_across_A": "The shortest distance between an atom of the substrate and one of the film.", "interface_dipole_eV": "How far joining raises the film's levels against the substrate's, from where a common vacuum level puts them."}, "search": ["the learned potential PET-MAD, with D3's dispersion, relaxed 32 placings, and has a work of separation of 1.47 J/m² for this one", "BaZnO₂ ends, before relaxing and in one cell of its face, in O, O at 0.3 Å, Ba₃Zn₂O at 1.2 Å, ZnO at 1.5 Å (the cut goes through a plane of O₂, and leaves it partly filled, with O)", "PtCoO₂ ends, before relaxing and in one cell of its face, in O, PtCo at 0.5 Å, O at 1.1 Å, O at 2.4 Å"], "other_endings": [], "bonding": "shortest distance across 1.95 Å (Co–O, the film's atom first); contacts within 1.17 times their covalent radii and 0.7 Å of both atoms' shortest: Co–O 2.8 per nm² at 1.95–1.98 Å, Pt–O 1.4 per nm² at 2.06 Å, O–Zn 1.4 per nm² at 2.13 Å, O–Ba 5.6 per nm² at 2.58–3.19 Å, Pt–Zn 1.4 per nm² at 2.62 Å, Pt–Ba 2.8 per nm² at 3.05–3.69 Å, Co–Ba 1.4 per nm² at 3.08 Å", "structure": {"cell_A": [[5.863, 0.0, 0.0], [0.0, 12.166, 0.0], [0.0, 0.0, 43.2]], "symbols": "O O Zn O Ba Ba Zn Ba O Zn O O O O Zn O Ba Ba Zn Ba O Zn O O O O Zn O Ba Ba Zn Ba O Zn O O O O Zn O Ba Ba Zn Ba O Zn O O O O Zn O Ba Ba Zn Ba O Zn O O O O Zn O Ba Ba Zn Ba O Zn O O O O Zn O Ba Ba Zn Ba O Zn O O O Co Pt O O Co Pt O O Co Pt O O Co Pt O O Co Pt O O Co Pt O O Co Pt O O Co Pt O O Co Pt O O Co Pt O O Co Pt O O Co Pt O O Co Pt O O Co Pt O O Co Pt O O Co Pt O O Co Pt O O Co Pt O O Co Pt O O Co Pt O", "substrate_atoms": 84, "positions_from_the_learned_potential_A": [[5.49, 4.65, 6.52], [2.18, 8.6, 6.84], [3.78, 8.88, 7.6], [4.27, 2.1, 7.61], [0.95, 2.71, 7.31], [0.94, 6.5, 7.42], [3.62, 0.43, 7.84], [0.9, 10.53, 7.65], [4.14, 10.84, 7.8], [4.16, 4.15, 7.69], [2.49, 4.56, 8.51], [5.13, 8.23, 8.69], [1.94, 0.64, 8.89], [5.36, 4.19, 9.53], [1.23, 4.69, 10.08], [1.28, 10.14, 10.22], [3.9, 10.46, 10.45], [3.81, 2.37, 10.33], [0.51, 8.39, 10.29], [3.97, 6.27, 10.32], [1.33, 6.69, 10.43], [1.19, 12.14, 10.52], [5.35, 0.36, 11.29], [2.12, 3.97, 11.63], [5.04, 8.65, 11.82], [2.42, 0.03, 12.16], [4.15, 0.46, 12.88], [4.26, 5.89, 12.97], [1.01, 6.25, 13.07], [0.9, 10.25, 13.11], [3.43, 4.17, 13.11], [1.01, 2.09, 13.14], [4.26, 2.44, 13.24], [4.15, 7.88, 13.34], [2.42, 8.31, 14.06], [5.04, 11.86, 14.39], [2.11, 4.41, 14.62], [5.35, 7.96, 14.96], [1.22, 8.39, 15.68], [1.33, 1.66, 15.77], [3.94, 2.01, 15.87], [3.84, 6.01, 15.9], [0.5, 12.1, 15.9], [3.94, 10.02, 15.94], [1.33, 10.37, 16.04], [1.22, 3.64, 16.13], [5.35, 4.07, 16.85], [2.11, 7.62, 17.19], [5.04, 0.17, 17.42], [2.42, 3.72, 17.75], [4.15, 4.15, 18.47], [4.26, 9.59, 18.57], [1.01, 9.94, 18.67], [0.9, 1.78, 18.7], [3.43, 7.86, 18.7], [1.01, 5.78, 18.74], [4.26, 6.14, 18.84], [4.15, 11.57, 18.93], [2.42, 12.0, 19.65], [5.04, 3.38, 19.99], [2.15, 8.06, 20.16], [5.35, 11.65, 20.55], [1.19, 12.07, 21.28], [1.25, 5.35, 21.41], [4.02, 5.88, 21.54], [3.73, 9.71, 21.48], [0.4, 3.63, 21.54], [3.85, 1.58, 21.43], [1.23, 1.9, 21.61], [1.21, 7.36, 21.65], [5.43, 8.07, 22.17], [2.04, 11.36, 22.88], [4.9, 3.8, 23.11], [2.51, 7.58, 23.2], [3.74, 7.9, 24.6], [4.0, 1.16, 24.0], [0.77, 1.32, 24.17], [1.11, 5.49, 24.18], [3.41, 11.58, 24.38], [0.73, 9.41, 24.12], [4.1, 9.84, 24.86], [3.71, 3.07, 24.41], [1.96, 3.29, 25.15], [5.47, 7.32, 25.06], [2.96, 0.55, 36.68], [1.5, 1.6, 36.19], [2.96, 10.84, 36.13], [2.97, 2.79, 35.75], [1.5, 1.18, 34.39], [2.97, 2.3, 33.91], [1.5, 11.42, 33.86], [1.5, 3.4, 33.39], [2.97, 1.78, 32.09], [1.5, 2.89, 31.59], [2.97, 12.02, 31.58], [2.97, 4.0, 31.09], [1.52, 2.37, 29.79], [2.99, 3.49, 29.29], [1.5, 0.43, 29.33], [1.48, 10.68, 28.8], [3.05, 2.97, 27.5], [1.44, 10.26, 26.98], [2.95, 1.05, 27.07], [2.86, 11.36, 26.42], [2.96, 6.63, 36.68], [1.5, 7.68, 36.19], [2.96, 4.76, 36.13], [2.97, 8.87, 35.75], [1.5, 7.27, 34.39], [2.97, 8.38, 33.91], [1.5, 5.34, 33.86], [1.5, 9.49, 33.39], [2.97, 7.86, 32.09], [1.5, 8.97, 31.59], [2.97, 5.93, 31.58], [2.97, 10.08, 31.07], [1.48, 8.46, 29.77], [2.95, 9.57, 29.24], [1.47, 6.52, 29.28], [1.52, 4.59, 28.74], [2.91, 9.07, 27.4], [1.62, 4.05, 26.91], [2.95, 7.1, 27.0], [3.04, 5.22, 26.47], [0.03, 0.55, 36.68], [4.43, 1.6, 36.19], [0.03, 10.84, 36.13], [0.03, 2.79, 35.75], [4.43, 1.18, 34.39], [0.03, 2.3, 33.91], [4.43, 11.42, 33.86], [4.43, 3.4, 33.39], [0.04, 1.78, 32.09], [4.43, 2.89, 31.59], [0.03, 12.02, 31.58], [0.04, 4.0, 31.08], [4.45, 2.36, 29.8], [0.06, 3.48, 29.27], [4.42, 0.41, 29.31], [4.41, 10.67, 28.69], [0.09, 2.94, 27.46], [4.35, 10.22, 26.79], [0.01, 1.0, 27.08], [0.01, 11.32, 26.37], [0.03, 6.63, 36.68], [4.43, 7.68, 36.19], [0.03, 4.76, 36.13], [0.03, 8.87, 35.75], [4.43, 7.27, 34.39], [0.03, 8.38, 33.91], [4.43, 5.34, 33.86], [4.43, 9.49, 33.39], [0.04, 7.86, 32.09], [4.43, 8.97, 31.59], [0.03, 5.93, 31.58], [0.03, 10.08, 31.06], [4.41, 8.46, 29.77], [5.86, 9.57, 29.23], [4.44, 6.52, 29.31], [4.46, 4.59, 28.8], [5.84, 9.07, 27.38], [4.5, 4.13, 27.0], [0.05, 7.07, 27.03], [0.1, 5.14, 26.51]], "relaxed_positions_A": [[5.49, 4.65, 6.52], [2.18, 8.6, 6.84], [3.78, 8.88, 7.6], [4.27, 2.1, 7.61], [0.95, 2.71, 7.31], [0.94, 6.5, 7.42], [3.62, 0.43, 7.84], [0.9, 10.53, 7.65], [4.14, 10.84, 7.8], [4.16, 4.15, 7.69], [2.49, 4.56, 8.51], [5.13, 8.23, 8.69], [1.94, 0.64, 8.89], [5.36, 4.19, 9.53], [1.23, 4.69, 10.08], [1.28, 10.14, 10.22], [3.9, 10.46, 10.45], [3.81, 2.37, 10.33], [0.51, 8.39, 10.29], [3.97, 6.27, 10.32], [1.33, 6.69, 10.43], [1.19, 12.14, 10.52], [5.35, 0.36, 11.29], [2.12, 3.97, 11.63], [5.04, 8.65, 11.82], [2.42, 0.03, 12.16], [4.15, 0.46, 12.88], [4.26, 5.89, 12.97], [1.01, 6.25, 13.07], [0.9, 10.25, 13.11], [3.43, 4.17, 13.11], [1.01, 2.09, 13.14], [4.26, 2.44, 13.24], [4.15, 7.88, 13.34], [2.42, 8.31, 14.06], [5.04, 11.86, 14.39], [2.11, 4.41, 14.62], [5.35, 7.96, 14.96], [1.22, 8.39, 15.68], [1.33, 1.66, 15.77], [3.94, 2.01, 15.87], [3.84, 6.01, 15.9], [0.5, 12.1, 15.9], [3.94, 10.02, 15.94], [1.33, 10.37, 16.04], [1.22, 3.64, 16.13], [5.35, 4.07, 16.85], [2.11, 7.62, 17.19], [5.04, 0.17, 17.42], [2.42, 3.72, 17.75], [4.15, 4.15, 18.47], [4.26, 9.59, 18.57], [1.01, 9.94, 18.67], [0.9, 1.78, 18.7], [3.43, 7.86, 18.7], [1.01, 5.78, 18.74], [4.26, 6.14, 18.84], [4.15, 11.57, 18.93], [2.42, 12.0, 19.65], [5.04, 3.38, 19.99], [2.16, 8.08, 20.16], [5.34, 11.65, 20.55], [1.2, 12.06, 21.28], [1.26, 5.35, 21.39], [4.01, 5.88, 21.54], [3.73, 9.71, 21.49], [0.41, 3.63, 21.53], [3.85, 1.57, 21.41], [1.24, 1.9, 21.59], [1.21, 7.36, 21.64], [5.42, 8.04, 22.17], [2.02, 11.34, 22.89], [4.89, 3.79, 23.13], [2.52, 7.57, 23.2], [3.72, 7.88, 24.63], [3.99, 1.14, 23.96], [0.75, 1.33, 24.14], [1.07, 5.48, 24.13], [3.41, 11.56, 24.38], [0.74, 9.37, 24.13], [4.11, 9.84, 24.89], [3.69, 3.03, 24.42], [1.95, 3.31, 25.15], [5.47, 7.3, 25.04], [2.97, 0.53, 36.71], [1.5, 1.58, 36.22], [2.97, 10.82, 36.16], [2.97, 2.77, 35.77], [1.5, 1.17, 34.42], [2.97, 2.28, 33.94], [1.5, 11.4, 33.89], [1.5, 3.39, 33.42], [2.97, 1.76, 32.12], [1.5, 2.87, 31.61], [2.97, 12.0, 31.61], [2.97, 3.99, 31.12], [1.52, 2.36, 29.81], [2.99, 3.49, 29.3], [1.5, 0.43, 29.33], [1.48, 10.69, 28.8], [3.06, 3.01, 27.51], [1.45, 10.28, 26.98], [2.98, 1.08, 27.07], [2.86, 11.38, 26.42], [2.97, 6.61, 36.71], [1.5, 7.66, 36.22], [2.97, 4.74, 36.16], [2.97, 8.86, 35.77], [1.5, 7.25, 34.42], [2.97, 8.36, 33.94], [1.5, 5.32, 33.89], [1.5, 9.47, 33.42], [2.97, 7.84, 32.12], [1.5, 8.95, 31.61], [2.97, 5.91, 31.61], [2.97, 10.07, 31.09], [1.48, 8.46, 29.79], [2.95, 9.57, 29.25], [1.47, 6.53, 29.29], [1.52, 4.6, 28.76], [2.92, 9.11, 27.42], [1.63, 4.08, 26.91], [2.95, 7.13, 27.02], [3.06, 5.24, 26.47], [0.03, 0.53, 36.71], [4.43, 1.58, 36.22], [0.03, 10.82, 36.16], [0.04, 2.77, 35.77], [4.43, 1.17, 34.42], [0.04, 2.28, 33.94], [4.43, 11.4, 33.89], [4.43, 3.39, 33.42], [0.04, 1.76, 32.12], [4.43, 2.87, 31.61], [0.04, 12.0, 31.61], [0.04, 3.99, 31.11], [4.45, 2.36, 29.82], [0.07, 3.48, 29.29], [4.42, 0.42, 29.34], [4.41, 10.68, 28.72], [0.09, 2.98, 27.48], [4.36, 10.25, 26.81], [0.0, 1.03, 27.08], [0.02, 11.34, 26.37], [0.03, 6.61, 36.71], [4.43, 7.66, 36.22], [0.03, 4.74, 36.16], [0.04, 8.86, 35.77], [4.43, 7.25, 34.42], [0.04, 8.36, 33.94], [4.43, 5.32, 33.89], [4.43, 9.47, 33.42], [0.04, 7.84, 32.12], [4.43, 8.95, 31.61], [0.04, 5.91, 31.61], [0.03, 10.07, 31.09], [4.42, 8.45, 29.79], [5.87, 9.57, 29.25], [4.44, 6.52, 29.33], [4.47, 4.6, 28.83], [5.85, 9.08, 27.4], [4.51, 4.17, 27.01], [0.08, 7.08, 27.03], [0.1, 5.17, 26.51]], "largest_force_eV_per_A": 0.015}, "notes_on_the_results": {"known_limit": "Against measurements of liquid metals on crystals with a gap, this method's works of separation did worse than predicting no change. They are those of ideal, clean faces, and can be many times the measured ones, above all on diamond, SiC and nitrides. ", "warnings": ["BaZnO₂'s bare levels, and so the dipole, are those of its partly filled plane, and may be far from a real surface's. So may the line-up, where the crystals hardly bond."]}, "run_times": ["structure search with the learned potential PET-MAD and D3 (164 atoms): 390 s on 16 vCPUs (AMD EPYC).", "r²SCAN+rVV10 potentials and edges of a bulk crystal in our DFT code (12 atoms): 10 s on 16 vCPUs (Intel Xeon).", "HSE06 band edges of a bulk crystal in our DFT code (12 atoms): 13 s on 16 vCPUs (AMD EPYC).", "r²SCAN+rVV10 relaxation of a slab in our DFT code, 3 runs (80 to 164 atoms): 135 to 814 s each on 16 vCPUs (Intel Xeon).", "r²SCAN+rVV10 single point of a slab in our DFT code (164 atoms): 272 s on 60 vCPUs (AMD EPYC).", "r²SCAN+rVV10 single point of a slab in our DFT code, 2 runs (80 to 84 atoms): 125 to 127 s each on 16 vCPUs (Intel Xeon)."]}